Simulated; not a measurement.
{"property": "energy of slip along a plane", "host": "GaN", "host_structure": "zinc-blende", "slip": "slip by 1/6[1 1 -2] on (1 1 1), in the glide set", "series": ["The slip by 1/6[1 1 -2] on (1 1 1), in the glide set in zinc-blende crystals", "Slip in zinc-blende GaN"], "definition": "It's the generalised stacking-fault energy: the excess over the perfect crystal, for each unit of area, as the crystal above a plane slips on that below. Its highest value is the unstable fault energy, and isn't a dislocation's Peierls barrier. On the straight path the atoms and the cell relax only along the normal. No atom relaxes along the vector, and the plane keeps its smallest cell, so a lower route may exist.", "method": "r²SCAN, with plane waves and PAW, in a leaning periodic cell of 16 atoms with no vacuum, and one slip plane in its 21 Å. The learned potential PET-MAD mapped 77 shifts, up to 0.6 Å to either side of the straight path. It found no route over 4% lower, and r²SCAN's top fell by under 2% when it was shaken and freed sideways. The plane waves faded out smoothly about a cutoff of 510 eV, with Gaussian smearing of 0.05 eV, and energies are taken to zero width. It was relaxed on 9×9×1 k-points, and its energy is on 14×14×1. The DFT code's search for lower electronic states ran on each final structure, and included magnetic ones. HSE06, PBEsol and LDA repeated the highest points and the end as single points on r²SCAN's structures, at 480, 480 and 480 eV. The structures were scaled by 1.000 for PBEsol and 0.991 for LDA, which brings the pure host to that functional's own volume. HSE06 took the coarser mesh, and its energies add r²SCAN's change from that to the finer one. There is no spin–orbit coupling, and no vibration or temperature. Neighbours are listed out to 2.38 Å, or to 1.22 times the nearest one's distance if that is more.", "known_errors": "The energy of slip hasn't been checked against measurements. Cells half as long again moved six curves' tops by 0.3% on average. A search on a wider grid, with about four times the points, found no lower unbroken path for any of 20 curves drawn at random.", "geometry_r2SCAN": {"vector_in_the_printed_cells_ang": [1.59, 0.918, 0.0], "its_length_ang": 1.837, "gap_between_the_atomic_planes_ang": 0.649}, "straight_path": {"highest_energy_mJ_per_m2": {"r2SCAN": 1843, "HSE06": 1853, "PBEsol": 1775, "LDA": 1895}, "agreement": "The methods agree on the sign. They span 120, or 7% of their mean size.", "its_share_of_the_vector": 0.5, "steepest_slope_r2SCAN_GPa": 32.55, "curve_r2SCAN": {"share_of_the_vector": [0.1, 0.2, 0.3, 0.4, 0.5, 0.6, 0.7, 0.8, 0.9, 1.0], "energy_mJ_per_m2": [295, 870, 1397, 1734, 1843, 1719, 1368, 829, 246, -53.7], "restoring_stress_GPa": [27.67, 31.99, 24.21, 12.24, -0.42, -13.04, -24.92, -32.54, -27.98, 0.0], "expansion_along_the_normal_ang": [0.02, 0.07, 0.12, 0.14, 0.15, 0.14, 0.11, 0.06, 0.02, -0.01], "gap_on_the_mesh_eV": [2.42, 2.03, 1.75, 1.6, 1.57, 1.63, 1.8, 2.09, 2.46, 2.6], "shortest_distance_across_the_plane_ang": ["N–Ga 1.88", "N–Ga 1.84", "N–Ga 1.81", "N–Ga 1.80", "N–Ga 1.80", "N–Ga 1.80", "N–Ga 1.81", "N–Ga 1.84", "N–Ga 1.88", "N–Ga 1.95"]}, "at_the_highest_point_r2SCAN": {"on_the_coarser_mesh_mJ_per_m2": 1844, "nearest_inequivalent_atoms": [{"element": "N", "height_ang": -2.99, "neighbours_ang": "1 Ga at 1.938, 3 Ga at 1.951", "bader_charge_e": -1.65}, {"element": "Ga", "height_ang": -2.34, "neighbours_ang": "1 N at 1.914, 3 N at 1.951", "bader_charge_e": 1.68}, {"element": "N", "height_ang": -0.42, "neighbours_ang": "2 Ga at 1.800, 1 Ga at 1.914", "bader_charge_e": -1.64}, {"element": "Ga", "height_ang": 0.42, "neighbours_ang": "2 N at 1.800, 1 N at 1.933", "bader_charge_e": 1.61}, {"element": "N", "height_ang": 2.35, "neighbours_ang": "1 Ga at 1.933, 3 Ga at 1.950", "bader_charge_e": -1.66}, {"element": "Ga", "height_ang": 3.01, "neighbours_ang": "1 N at 1.938, 3 N at 1.950", "bader_charge_e": 1.66}], "cell_ang": [[3.181, 0.0, 0.0], [1.59, 2.755, 0.0], [-0.795, -0.459, 20.933]], "atoms_ang": ["Ga 1.590 0.918 0.324", "N 1.590 0.918 2.262", "Ga 3.181 1.837 2.922", "N 3.181 1.837 4.860", "Ga 0.000 0.000 5.520", "N 0.000 0.000 7.458", "Ga 1.590 0.918 8.116", "N 1.590 0.918 10.030", "Ga 3.976 2.296 10.873", "N 3.976 2.296 12.805", "Ga 0.795 0.459 13.462", "N 0.795 0.459 15.400", "Ga 2.386 1.377 16.060", "N 2.386 1.377 17.998", "Ga 3.976 2.296 18.659", "N 3.976 2.296 20.596"]}}, "energy_at_the_straight_path's_end_mJ_per_m2": {"r2SCAN": -53.7, "HSE06": -71.1, "PBEsol": -46.5, "LDA": -44.5}, "perfect_crystal_r2SCAN": {"space_group": "F-43m (216)", "unstrained_cell_to_which_the_indices_refer": {"a_ang": 4.499, "b_ang": 4.499, "c_ang": 4.499, "alpha": 90.0, "beta": 90.0, "gamma": 90.0}, "bulk_modulus_at_fixed_shape_and_sites_GPa": 196, "unstrained_gap_eV": 2.18, "atoms": [{"element": "Ga", "neighbours_ang": "4 N at 1.948", "bader_charge_e": 1.66}, {"element": "N", "neighbours_ang": "4 Ga at 1.948", "bader_charge_e": -1.66}]}, "run_times": ["r²SCAN relaxation of the perfect crystal, in the DFT code (2 atoms): 8 s on 8 vCPUs (AMD EPYC).", "a search of paths of slip on the learned potential PET-MAD (10 atoms): 21 s on 16 vCPUs (Intel Xeon).", "r²SCAN single points of the perfect crystal, in the DFT code (16 atoms): 37 s on 8 vCPUs (AMD EPYC).", "r²SCAN relaxations and single points along a slip, in the DFT code, 2 runs (16 atoms): 112 to 433 s each on 16 vCPUs (Intel Xeon).", "HSE06 single points on r²SCAN's structures, in the DFT code (16 atoms): 319 s on 16 vCPUs (Intel Xeon).", "PBEsol search for the perfect crystal's volume, in the DFT code (2 atoms): 4 s on 8 vCPUs (AMD EPYC).", "PBEsol single points on r²SCAN's structures, in the DFT code (16 atoms): 67 s on 16 vCPUs (Intel Xeon).", "LDA search for the perfect crystal's volume, in the DFT code (2 atoms): 5 s on 8 vCPUs (AMD EPYC).", "LDA single points on r²SCAN's structures, in the DFT code (16 atoms): 53 s on 16 vCPUs (Intel Xeon)."]}